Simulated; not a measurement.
{"formula": "KRaAsS4", "space_group": "P2_1/m", "property": "Bader charges", "method": {"name": "r²SCAN+rVV10, with Bader's analysis of the density", "program": "our DFT code", "known_error": "In our tests on over 100 crystals, our DFT code's and VASP's mean charges of an element differed by 0.01 e in the median, and by about 0.3 e at most, in perchlorates, where our DFT code's match a calculation with all the electrons."}, "notes": ["Sites are numbered by element in the order of the structure's list, and are given only where an element's atoms differ by 0.05 e or more.", "A Bader charge is not an oxidation state: in a salt it's usually smaller, and in an alloy it also counts how the atoms share the space.", "Our own script averages the atoms' charges, and gives any maximum of the density on a bond between two like atoms of a non-metal or metalloid to those atoms.", "The values leave out spin–orbit coupling.", "The remaining notes are on the crystal's structure and ground state.", "Nearly all the compounds of Ra from which the hull is built are copies of like elements' compounds, so a missing competing phase is likelier than usual.", "The gap in r²SCAN+rVV10 is typically 20 to 30% too narrow, by our tests."], "values": {"mean_charges_e": {"K": 0.85, "Ra": 1.55, "As": 1.18, "S": -0.9}, "charges_of_unlike_sites_e": {"S1": -0.95, "S2": -0.88, "S3": -0.87}, "mean_basin_volumes_Å3": {"K": 22.6, "Ra": 30.2, "As": 14.0, "S": 34.3}}, "structure": {"cell": {"a": 6.879, "b": 6.834, "c": 9.14, "beta": 106.5}, "sites": [["K", "2e", 0.214, 0.25, 0.4339], ["Ra", "2e", 0.2779, 0.25, 0.9606], ["As", "2e", 0.6878, 0.25, 0.7763], ["S", "2e", 0.8277, 0.25, 0.0259], ["S", "2e", 0.9077, 0.25, 0.6494], ["S", "4f", 0.494, 0.5042, 0.7263]], "relaxed_in": "r²SCAN+rVV10", "starting_structure": "a guess, made by putting other elements into another crystal's structure, with its cell estimated from like compounds, by learned potentials and a fit to DFT's volumes"}, "ground_state": {"method": "r²SCAN+rVV10", "program": "our DFT code", "energy_above_hull_meV_per_atom": 2, "magnetic_order": "none"}, "run_times": {"this_property": ["Our DFT code, r²SCAN+rVV10 single point with Bader charges (14 atoms, 96 k-points): 12 s on 16 vCPUs (AMD EPYC)."]}}